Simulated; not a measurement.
{"material": "amorphous Si₆₆Al₃₄ oxynitride with 32% N", "family": "silicate, aluminate and oxynitride glasses", "design": {"Al": 34, "Mg": 0, "Sr": 0, "La": 0, "Y": 0, "Sc": 0, "Ta": 0, "Ti": 0, "nitrogen": 32}, "nominal_atomic_percent": {"Si": 25.61, "Al": 13.19, "O": 41.62, "N": 19.59}, "method": "One small cell of this glass, which a learned potential quenched from the melt. r²SCAN in the DFT code relaxed the atoms without spin, in a cell whose volume the potential had set, and HSE06 was run on the result. A gap lies between a cell's highest filled and lowest empty levels at Γ, so tail and defect states count. The formation energy is from the elements' crystals and O₂ and N₂ molecules, with no correction. The quench is many orders of magnitude faster than any real melt's, and the glass has no hydrogen or pores, so a deposited film may be denser or lighter. This composition may crystallise, unmix or lose nitrogen when it is really melted.", "check_against_measurements": "None of these values has been checked against measurements.", "atoms_in_the_cell": {"Al": 10, "N": 16, "O": 33, "Si": 21}, "shows_crystalline_order": false, "formation_energy_ev_per_atom": -2.263, "r2scan_gap_ev": 3.962, "hse06_gap_ev": 4.913, "relaxation": {"converged": true, "steps": 5, "energy_change_ev": -0.09, "largest_force_left_ev_per_angstrom": 0.044}, "structure_from_the_learned_potential": {"cubic_cell_side_angstrom": 9.984, "positions_angstrom": {"Al": [[8.437, 6.519, 9.893], [7.248, 3.987, 6.382], [7.49, 8.605, 5.81], [8.078, 9.488, 0.275], [3.664, 6.508, 3.758], [6.595, 9.24, 3.166], [3.186, 2.624, 9.464], [1.002, 6.051, 0.769], [6.651, 4.214, 9.205], [8.267, 2.472, 1.488]], "N": [[9.682, 5.647, 3.936], [5.513, 3.966, 7.18], [5.858, 8.012, 1.864], [1.214, 9.653, 1.899], [7.599, 5.645, 5.686], [1.956, 5.042, 2.09], [3.192, 1.946, 7.633], [8.959, 1.57, 3.112], [7.02, 5.718, 2.924], [9.25, 1.044, 0.52], [0.276, 5.101, 6.651], [6.786, 5.745, 0.192], [4.91, 5.705, 4.869], [9.238, 7.887, 5.945], [6.911, 2.69, 0.209], [1.567, 0.213, 9.117]], "O": [[0.158, 2.752, 8.374], [1.473, 3.665, 4.615], [3.155, 8.11, 3.4], [8.91, 4.026, 1.848], [5.103, 7.836, 9.318], [6.326, 9.966, 0.101], [3.862, 9.269, 7.631], [3.996, 3.097, 2.822], [8.251, 9.273, 2.087], [7.384, 0.05, 4.7], [4.4, 1.58, 0.112], [2.986, 0.775, 3.734], [7.784, 2.67, 5.411], [6.609, 7.831, 4.438], [0.871, 9.139, 4.244], [1.637, 9.562, 6.601], [6.36, 8.555, 7.087], [9.349, 6.471, 1.484], [5.517, 0.73, 3.034], [4.452, 6.676, 7.263], [4.47, 5.72, 2.156], [9.936, 5.383, 9.354], [2.163, 5.915, 4.682], [4.702, 2.083, 5.282], [1.679, 7.534, 0.197], [3.766, 4.142, 0.206], [3.572, 9.262, 0.824], [8.057, 4.227, 8.0], [9.461, 0.68, 5.814], [5.867, 1.514, 7.878], [1.673, 2.541, 0.364], [8.5, 8.131, 9.352], [3.053, 4.608, 6.745]], "Si": [[1.202, 4.939, 3.592], [0.315, 9.248, 5.749], [9.227, 6.173, 5.582], [5.093, 8.795, 0.606], [9.71, 4.31, 8.108], [8.65, 5.417, 2.593], [2.185, 9.399, 3.328], [6.509, 6.171, 4.498], [5.887, 1.54, 9.546], [9.61, 0.324, 2.152], [4.734, 2.32, 6.924], [6.047, 6.314, 1.631], [3.545, 4.321, 1.789], [0.616, 1.63, 9.554], [4.982, 8.116, 7.748], [4.549, 5.272, 6.495], [8.421, 1.362, 4.728], [1.978, 9.107, 0.444], [1.739, 4.71, 5.869], [4.357, 1.674, 3.685], [2.593, 0.308, 7.702]]}}, "structure_relaxed_by_dft": {"cubic_cell_side_angstrom": 9.984, "positions_angstrom": {"Al": [[8.425, 6.54, 9.894], [7.249, 3.981, 6.372], [7.483, 8.614, 5.822], [8.073, 9.477, 0.285], [3.65, 6.507, 3.743], [6.605, 9.24, 3.182], [3.179, 2.581, 9.481], [0.993, 6.066, 0.776], [6.645, 4.211, 9.222], [8.264, 2.479, 1.485]], "N": [[9.672, 5.624, 3.94], [5.507, 3.968, 7.168], [5.862, 8.011, 1.872], [1.213, 9.661, 1.887], [7.583, 5.662, 5.701], [1.951, 5.028, 2.081], [3.207, 1.946, 7.645], [8.98, 1.578, 3.115], [7.018, 5.734, 2.937], [9.239, 1.043, 0.515], [0.265, 5.094, 6.643], [6.791, 5.737, 0.201], [4.896, 5.718, 4.866], [9.235, 7.901, 5.934], [6.913, 2.679, 0.194], [1.585, 0.235, 9.121]], "O": [[0.142, 2.761, 8.378], [1.468, 3.66, 4.622], [3.147, 8.1, 3.373], [8.911, 4.034, 1.839], [5.133, 7.818, 9.341], [6.323, 9.966, 0.112], [3.867, 9.274, 7.672], [3.997, 3.076, 2.805], [8.255, 9.268, 2.089], [7.397, 0.06, 4.707], [4.409, 1.567, 0.114], [2.982, 0.761, 3.73], [7.802, 2.675, 5.407], [6.594, 7.842, 4.456], [0.878, 9.116, 4.233], [1.658, 9.562, 6.593], [6.36, 8.574, 7.107], [9.338, 6.5, 1.492], [5.514, 0.722, 3.032], [4.469, 6.673, 7.279], [4.468, 5.703, 2.141], [9.917, 5.388, 9.354], [2.14, 5.918, 4.676], [4.714, 2.058, 5.272], [1.688, 7.532, 0.196], [3.774, 4.118, 0.195], [3.572, 9.252, 0.82], [8.047, 4.258, 7.996], [9.49, 0.687, 5.81], [5.875, 1.522, 7.866], [1.656, 2.559, 0.374], [8.515, 8.142, 9.347], [3.046, 4.622, 6.74]], "Si": [[1.198, 4.927, 3.584], [0.332, 9.256, 5.738], [9.216, 6.187, 5.581], [5.095, 8.793, 0.613], [9.695, 4.313, 8.109], [8.644, 5.424, 2.587], [2.183, 9.393, 3.313], [6.499, 6.187, 4.508], [5.883, 1.526, 9.537], [9.612, 0.329, 2.144], [4.739, 2.307, 6.912], [6.047, 6.312, 1.633], [3.548, 4.296, 1.776], [0.614, 1.633, 9.562], [4.989, 8.117, 7.772], [4.546, 5.281, 6.494], [8.441, 1.363, 4.73], [1.98, 9.112, 0.434], [1.74, 4.715, 5.86], [4.349, 1.652, 3.677], [2.6, 0.31, 7.7]]}}, "run_times": ["a learned potential's quench at 7 K/ps in LAMMPS, 4 melts to a run, 4 runs (400 to 402 atoms): 5,025 to 5,134 s each on 4 vCPUs (AMD EPYC).", "a learned potential's quench of 6 small cells in LAMMPS (80 atoms): 228 s on 4 vCPUs (AMD EPYC).", "r²SCAN relaxation, 6 runs (77 to 80 atoms): 15 to 81 s each on 16 vCPUs (AMD EPYC, Intel Xeon).", "r²SCAN single point, 6 runs (77 to 80 atoms): 7 to 23 s each on 16 vCPUs (AMD EPYC, Intel Xeon).", "HSE06 single point, 6 runs (77 to 80 atoms): 21 to 90 s each on 16 vCPUs (AMD EPYC, Intel Xeon)."]}